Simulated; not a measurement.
{"formula": "Ag5ScF8", "space_group": "I-4", "property": "effective masses", "method": {"name": "r²SCAN without spin–orbit coupling or phonons, as the bare bands' conductivity masses, averaged over each edge's carriers at 300 K", "program": "The DFT code and BoltzTraP2 26.3.1"}, "notes": ["A carrier's mass is the harmonic mean over directions.", "The distance to the next band is the least at one k-point, among the states within 0.1 eV of the edge.", "Values are capped at 50 mₑ. A heavier mass is only rough, and the interpolation's noise can make it far too light.", "Coordinates of k are in the reciprocal axes of the conventional cell.", "The remaining notes are on the crystal's structure and ground state.", "r²SCAN puts Cu's and Ag's filled d levels too high, so such a compound's gap is typically 1 to 2 eV too narrow, and can close."], "caution": "Some of these results are doubtful; see the notes after them.", "structure": {"cell": {"a": 7.071, "c": 7.222}, "sites": [["Ag", "2a", 0, 0, 0], ["Ag", "8g", 0.094, 0.2521, 0.6671], ["Sc", "2c", 0, 0.5, 0.25], ["F", "8g", 0.0518, 0.329, 0.0016], ["F", "8g", 0.0709, 0.224, 0.3321]], "relaxed_in": "r²SCAN", "starting_structure": "a guess, made by putting other elements into another crystal's structure, and relaxing or resizing it with learned potentials"}, "values": {"electron_mass_mₑ": 0.5, "electron_masses_by_direction_mₑ": {"in the ab plane": 0.52, "along c": 0.47}, "electron_density_of_states_mass_mₑ": 0.5, "effective_density_of_conduction_states_at_300_K_per_cm3": 8.8e+18, "conduction_bottom_at": "Γ", "distance_to_the_next_conduction_band_eV": 3.48, "hole_mass_mₑ": 4.8, "hole_masses_by_direction_mₑ": {"in the ab plane": 3.2, "along c": "over 50"}, "hole_density_of_states_mass_mₑ": 9.3, "effective_density_of_valence_states_at_300_K_per_cm3": 7.1e+20, "valence_top_at": "zone-boundary point k = (0.5, 0.5, 0)", "distance_to_the_next_valence_band_eV": 0.4}, "ground_state": {"method": "r²SCAN", "program": "dft", "energy_above_hull_meV_per_atom": 16, "magnetic_order": "none"}, "notes_on_the_results": {"notes": ["Holes, whose edge lies at the zone-boundary point k = (0.5, 0.5, 0): 3.19 mₑ in the ab plane and 250 along c, with a harmonic mean of 4.76. Their density-of-states mass, with all bands and valleys, is 9.26 mₑ. At the edge's own wavevector, the next band lies 0.60 eV lower. Among the states within 0.1 eV of the edge, that vertical distance falls to about 0.40 eV.", "The gap of these bands, 1.11 eV, is well under HSE06's with spin–orbit coupling, 2.41, so their edges may be other states than the real ones, or have other shapes.", "The remaining notes are on the crystal's structure and ground state.", "Learned potentials relaxed some other structures of this formula and put them higher, and DFT didn't calculate them, so one may still be lower."], "on_the_method": {"known_error": "We have no test on bands as narrow as its holes', whose masses depend strongly on the functional, and whose real carriers often hop as small polarons."}}, "run_times": {"this_property": ["r²SCAN single point with band energies, 3 runs (14 atoms, 4×4×4 k-mesh): from 14 s (bands at 24 k-points) to 26 s (bands at 80 k-points) on 4 vCPUs (AMD EPYC), summing to 58 s.", "r²SCAN single point with band energies, 3 runs (14 atoms, 4×4×4 k-mesh): from 20 s (bands at 240 k-points) to 28 s (bands at 320 k-points) on 16 vCPUs (AMD EPYC), summing to 71 s.", "BoltzTraP2, band interpolation and Boltzmann transport (14 atoms, 2 bands, 346 irreducible k-points): 11 s on 4 vCPUs (AMD EPYC).", "Together these used 24 vCPU-minutes."]}}